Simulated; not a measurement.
{"series": "Core-level shifts of the host's atoms around an interstitial guest next to a vacancy of As in zinc-blende GaAs", "what_changes": "the guest and the charge, and with them at times the shape or the kind of site", "about": "These values are gathered from the members' own records, and the series may have further members that aren't given here. A pair of members is compared in the methods that have both. The methods disagree on it if two put it in opposite orders, each by more than any stated margin, and it's otherwise too close to tell if one is within that margin. Signs are counted likewise. A percentage is null where the mean size is within the margin. Agreement between methods doesn't show that they're right.", "quantities": [{"quantity": "the Ga 2p shift of the defect's own Ga, or else of the one whose bonds it changes most, or if our count of bonds finds none, of the one within 5.5 Å that has the largest initial-state shift, against its own site in the perfect crystal (or, if it's on none, the mean of the sites), in eV", "methods_and_checks": ["Each is a ΔSCF shift in VASP, with a whole core hole, on r²SCAN's structure in a cell of 216 sites, and is positive for a higher binding energy. A small v is a vacancy. This method missed its lab check: r²SCAN's shifts of hosts' atoms were a mean 56% off those measured for the same bonds at surfaces, at interfaces and in films, mostly too large at charged defects and too small at neutral ones, and its shifts of guests were 89% off. That of Si–H in silicon had the wrong sign, and no metal's line was checked. With one k-point, atoms that should be alike beside a deep defect in silicon can differ in their places and shifts, and the most shifted of them is the one given. This host's narrow gap probably gives it the same error."], "members": [{"member": "v_As–H_i(+2)", "note": "The Ga is on or near a site of its own, 1.6 Å from the nearest part of the defect, and has 1 H at 1.61 Å and 3 As at 2.46 Å.", "r²SCAN": 0.33, "HSE06": 0.33, "PBEsol": 0.3}, {"member": "v_As–H_i(0)", "note": "The Ga is on or near a site of its own, 2.0 Å from the nearest part of the defect, and has 3 As at 2.49 to 2.69 Å and 1 Ga at 2.79 Å. Another Ga shifts the other way, by +0.46 eV in r²SCAN.", "r²SCAN": -0.22, "HSE06": -0.18, "PBEsol": -0.21}], "agreement": {"margin": 0.1, "all methods": {"on_each_member's_sign": {"agree": 2, "disagree": 0}, "on_each_pair's_order": {"agree": 1, "disagree": 0}}, "HSE06 against r²SCAN": {"on_each_member's_sign": {"agree": 2, "disagree": 0}, "on_each_pair's_order": {"agree": 1, "disagree": 0}, "mean_difference": 0.02, "mean_absolute_difference_as_percent_of_the_mean_size": 7.3, "mean_absolute_difference_in_changes_between_members_as_percent_of_their_mean_size": 7.3}, "PBEsol against r²SCAN": {"on_each_member's_sign": {"agree": 2, "disagree": 0}, "on_each_pair's_order": {"agree": 1, "disagree": 0}, "mean_difference": -0.01, "mean_absolute_difference_as_percent_of_the_mean_size": 7.3, "mean_absolute_difference_in_changes_between_members_as_percent_of_their_mean_size": 7.3}}}, {"quantity": "the As 3d shift of any As that is bonded to H, or else of the defect's own As, or else of the one whose bonds it changes most, or if our count of bonds finds none, of the one within 5.5 Å that has the largest initial-state shift, against its own site in the perfect crystal (or, if it's on none, the mean of the sites), in eV", "methods_and_checks": ["Each is a ΔSCF shift in VASP, with a whole core hole, on r²SCAN's structure in a cell of 216 sites, and is positive for a higher binding energy. A small v is a vacancy. This method missed its lab check: r²SCAN's shifts of hosts' atoms were a mean 56% off those measured for the same bonds at surfaces, at interfaces and in films, mostly too large at charged defects and too small at neutral ones, and its shifts of guests were 89% off. That of Si–H in silicon had the wrong sign, and no metal's line was checked. This PAW file for As freezes the shallow 3d shell that holds the hole, which can put its shifts off, above all beside O or F. With one k-point, atoms that should be alike beside a deep defect in silicon can differ in their places and shifts, and the most shifted of them is the one given. This host's narrow gap probably gives it the same error."], "members": [{"member": "v_As–H_i(+2)", "note": "The As is on or near a site of its own, 4.0 Å from the nearest part of the defect, and has 4 Ga at 2.40 to 2.50 Å. It was chosen for its initial-state shift.", "r²SCAN": 0.6, "HSE06": 0.62, "PBEsol": 0.55}, {"member": "v_As–H_i(0)", "note": "The As is on or near a site of its own, 4.0 Å from the nearest part of the defect, and has 4 Ga at 2.41 to 2.49 Å. It was chosen for its initial-state shift.", "r²SCAN": 0.19, "HSE06": 0.2, "PBEsol": 0.15}], "agreement": {"margin": 0.1, "all methods": {"on_each_member's_sign": {"agree": 2, "disagree": 0}, "on_each_pair's_order": {"agree": 1, "disagree": 0}}, "HSE06 against r²SCAN": {"on_each_member's_sign": {"agree": 2, "disagree": 0}, "on_each_pair's_order": {"agree": 1, "disagree": 0}, "mean_difference": 0.015, "mean_absolute_difference_as_percent_of_the_mean_size": 3.8, "mean_absolute_difference_in_changes_between_members_as_percent_of_their_mean_size": 2.4}, "PBEsol against r²SCAN": {"on_each_member's_sign": {"agree": 2, "disagree": 0}, "on_each_pair's_order": {"agree": 1, "disagree": 0}, "mean_difference": -0.045, "mean_absolute_difference_as_percent_of_the_mean_size": 11.4, "mean_absolute_difference_in_changes_between_members_as_percent_of_their_mean_size": 2.4}}}]}